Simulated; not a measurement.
{"formula": "Hg2ReF6", "space_group": "Cmmm", "property": "plasma frequency and Fermi velocity", "method": {"name": "r²SCAN+rVV10", "program": "The DFT code and BoltzTraP2 26.3.1", "known_error": "In our tests on 28 metals, its plasma frequencies missed the measured ones by 13% in the median and were mostly too high, most of all in the magnets Fe and FeSn, at 1.7 and 2.6 times the measured."}, "notes": ["These are the figures of the magnetic order that is given, and can change much with that order.", "The remaining notes are on the crystal's structure and ground state.", "Without a U, r²SCAN+rVV10 can turn an insulating oxide or halide with moments into a metal.", "The magnetic orders were compared without spin–orbit coupling, which is strong on Re, and can change which is lowest.", "r²SCAN+rVV10 can give a metal moments that are too large, or that the real one lacks, and can choose the wrong order."], "caution": "Some of these results are doubtful; see the notes after them.", "structure": {"cell": {"a": 5.326, "b": 9.367, "c": 5.797}, "sites": [["Hg", "4i", 0, 0.2211, 0], ["Re", "2c", 0.5, 0, 0.5], ["F", "4j", 0, 0.2987, 0.5], ["F", "8o", 0.2489, 0, 0.2681]], "relaxed_in": "r²SCAN+rVV10", "starting_structure": "a guess, made by putting other elements into another crystal's structure, and relaxing or resizing it with learned potentials"}, "values": {"plasma_frequency_eV": null, "rms_fermi_velocity_1e5_m_per_s": null, "resistivity_times_mean_free_path_1e-16_ohm_m2": null}, "ground_state": {"method": "r²SCAN+rVV10", "program": "dft", "energy_above_hull_meV_per_atom": 8, "magnetic_order": "antiferromagnetic", "kind_of_order_is_decided_in_this_method": false}, "notes_on_the_results": {"notes": ["The sums over the Fermi surface are at 300 K, without spin–orbit coupling, averaged over magnetic domains. The plasma frequency is Drude's, unscreened. All electrons are taken to have one mean free path λ, which isn't calculated. Correlations that make electrons heavier are left out. The figures below failed a check, so they are only a guide, and aren't given as values.", "The plasma frequency is 3.25 eV along a, 0.43 along b and 0.39 along c, with a root mean square of 1.90. The root-mean-square velocity is 3.98 × 10⁵ m/s. On their own k-mesh, these sums have 0.14 states per eV and atom at the Fermi level.", "The resistivity times λ is 27.4 × 10⁻¹⁶ Ω m² along a, 630 along b and 664 along c, with a harmonic mean of 75.7.", "These figures aren't settled: between the two densest k-meshes that were used, the lowest, the middle and the highest plasma frequency differ by 0.04, 0.02 and 0.38 eV, and their root mean square by 11%.", "These figures fail our check of the slopes at some points, where the interpolated ones are about 12% too shallow.", "The remaining notes are on the crystal's structure and ground state.", "The crystal lies 8 meV per atom above another structure of this formula, one from our own calculations in space group C2/m.", "The magnetic order is undecided, since the lowest states are too close to rank with confidence.", "In its magnetic order, a distortion strains the crystal by up to 0.9% and shifts atoms by up to 0.01 Å, which is averaged out in the structure that is given."]}, "run_times": {"this_property": ["r²SCAN+rVV10 single point with band energies, 52 runs (18 atoms, 378 k-points, spin-polarised): from 48 s to 2.6 min (both of those: bands at 320 k-points) on 16 vCPUs, summing to 81 min.", "BoltzTraP2, band interpolation and Boltzmann transport, 4 runs (18 atoms, 10 bands): from 3 s (88 irreducible k-points) to 12 s (1,504 irreducible k-points) on 4 vCPUs, summing to 25 s.", "BoltzTraP2, band interpolation and Boltzmann transport, 2 runs (18 atoms, 10 bands): 65 s (4,814 irreducible k-points) and 14 min (15,182 irreducible k-points) on 32 vCPUs (AMD EPYC).", "Together these used 30 vCPU-hours."]}}